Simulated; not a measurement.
{"property": "segregation of a dopant, solute or vacancy to a planar fault", "host": "Mo", "host_structure": "bcc", "fault": "top of the slip by 1/2[1 1 -1] on (1 1 2)", "guest": "In on a site of Mo", "series": ["Guests on sites of Mo at the top of the slip by 1/2[1 1 -1] on (1 1 2) in bcc Mo"], "definition": "A segregation energy is that of the cell with the guest at a site, less that with it at the reference, 11.0 Å from the fault's middle. A negative one means that the fault binds the guest. The crystal has slipped by 0.43 of the vector, where its energy is highest, so a negative one lowers the barrier to slip.", "method": "r²SCAN, with plane waves and PAW, in a fixed periodic cell of 102 sites, in which the faults lie 22 Å apart and the guest 8.9 Å from its images. The learned potential PET-MAD, which knows no charge, relaxed 15 starts, with the guest or its neighbours pushed off each site. r²SCAN relaxed every atom, from each ideal site, keeping each start's symmetry, with each atomic plane's centre held sideways. The plane waves faded out smoothly about a cutoff of 450 eV, with Gaussian smearing of 0.2 eV, and energies are taken to zero width. It was relaxed on 4×4×1 k-points, and its energy is on 7×7×2. The DFT code's search for lower electronic states ran on each final structure, on the coarser mesh, and included magnetic ones. PBEsol and RPBE repeated the main sites as single points on r²SCAN's structures, at 300 and 300 eV. The structures were scaled by 0.993 for PBEsol and 1.008 for RPBE, which brings the pure host to that functional's own volume. There is no spin–orbit coupling, and no vibration or temperature. Neighbours are listed out to 3.33 Å, or to 1.22 times the nearest one's distance if that is more.", "known_errors": "These segregation energies haven't been checked against measurements. Wider or longer cells, or denser k-meshes, moved the energies of ten substitutional solutes in nonmagnetic elemental metals by 0.005 eV (5%) on average, and at most by 0.02. Larger cells weren't tried in compounds. A search with three times the starts and no symmetry changed one of 13 cases drawn at random, none of them an interstitial, by over 0.01 eV. That was Ni in TiN, by 0.06, which can leave its site in several directions. A metal's expansion is an estimate, corrected by the finer mesh's stress and a guessed stiffness, and can differ by 0.05 Å from its relaxed structure's.", "segregation_energy_on_the_site_nearest_the_fault's_middle_eV": {"r2SCAN": -0.78, "PBEsol": -0.744, "RPBE": -0.734}, "agreement": "The methods agree on the sign. They span 0.046, or 6% of their mean size.", "sites": [{"height_ang": -0.75, "segregation_energy_eV": {"r2SCAN": -0.78, "PBEsol": -0.744, "RPBE": -0.734}, "r2SCAN": {"without_the_guest": {"neighbours_ang": "2 Mo at 2.701, 3 Mo at 2.724, 2 Mo at 2.729, 1 Mo at 2.857, 3 Mo at 3.147", "bader_charge_e": -0.03}, "neighbours_ang": "2 Mo at 2.762, 2 Mo at 2.793, 1 Mo at 2.797, 1 Mo at 2.846, 1 Mo at 2.915, 1 Mo at 2.925, 2 Mo at 3.131, 1 Mo at 3.165", "move_off_the_site_ang": 0.04, "bader_charge_e": -0.11, "segregation_on_the_coarser_mesh_eV": -0.783}}, {"height_ang": -2.03, "segregation_energy_eV": {"r2SCAN": -0.443, "PBEsol": -0.395, "RPBE": -0.396}, "r2SCAN": {"without_the_guest": {"neighbours_ang": "1 Mo at 2.715, 4 Mo at 2.727, 2 Mo at 2.730, 1 Mo at 2.857, 1 Mo at 3.139, 4 Mo at 3.150", "bader_charge_e": 0.02}, "neighbours_ang": "6 Mo at 2.817, 1 Mo at 2.835, 1 Mo at 2.857, 2 Mo at 3.112, 1 Mo at 3.172, 2 Mo at 3.181, 1 Mo at 3.434", "move_off_the_site_ang": 0.08, "bader_charge_e": -0.1, "segregation_on_the_coarser_mesh_eV": -0.465}}, {"height_ang": -3.32, "segregation_energy_eV": {"r2SCAN": 0.048}, "r2SCAN": {"without_the_guest": {"neighbours_ang": "1 Mo at 2.715, 3 Mo at 2.722, 4 Mo at 2.730, 1 Mo at 3.139, 3 Mo at 3.145, 2 Mo at 3.152", "bader_charge_e": 0.01}, "neighbours_ang": "3 Mo at 2.800, 3 Mo at 2.804, 2 Mo at 2.809, 1 Mo at 3.105, 5 Mo at 3.135", "move_off_the_site_ang": 0.01, "bader_charge_e": -0.07, "segregation_on_the_coarser_mesh_eV": 0.027}}, {"height_ang": -9.74, "segregation_energy_eV": {"r2SCAN": -0.021}, "r2SCAN": {"without_the_guest": {"neighbours_ang": "7 Mo at 2.728, 1 Mo at 2.732, 5 Mo at 3.150, 1 Mo at 3.154", "bader_charge_e": 0.0}, "neighbours_ang": "8 Mo at 2.805, 4 Mo at 3.138, 2 Mo at 3.141", "move_off_the_site_ang": 0.0, "bader_charge_e": -0.07, "segregation_on_the_coarser_mesh_eV": -0.064}}, {"height_ang": -11.03, "role": "the reference", "stands_at_eV": 0.0, "r2SCAN": {"without_the_guest": {"neighbours_ang": "8 Mo at 2.729, 6 Mo at 3.150", "bader_charge_e": 0.0}, "neighbours_ang": "8 Mo at 2.805, 6 Mo at 3.137", "move_off_the_site_ang": 0.0, "bader_charge_e": -0.08}}], "relaxation_volume_at_the_reference_from_the_cell's_pressure_r2SCAN_ang3": 3.9, "clean_fault_r2SCAN": {"energy_mJ_per_m2": 1591, "expansion_along_the_normal_ang": 0.18, "volume_for_each_site_ang3": 15.77}, "perfect_crystal_r2SCAN": {"space_group": "Im-3m (229)", "unstrained_cell_to_which_the_indices_refer": {"a_ang": 3.151, "b_ang": 3.151, "c_ang": 3.151, "alpha": 90.0, "beta": 90.0, "gamma": 90.0}, "bulk_modulus_at_fixed_shape_and_sites_GPa": 272}, "structures_r2SCAN": {"about": "The atoms are those nearest the guest, in Å from it, with z along the fault's normal.", "cell_ang": [[0.0, -8.912, 0.0], [8.186, 4.456, 0.0], [0.646, -2.228, 22.051]], "at_a_height_of_-0.75_ang": ["In 0.000 0.000 0.000", "Mo -0.304 2.307 1.488", "Mo -0.315 -2.304 1.489", "Mo 0.914 0.002 -2.638", "Mo -0.938 -2.273 -1.327", "Mo -0.939 2.278 -1.325", "Mo 0.631 0.004 2.775", "Mo 2.914 0.008 -0.049", "Mo -2.925 -0.004 -0.040", "Mo 1.805 -2.200 -1.301", "Mo 1.805 2.205 -1.298", "Mo -1.831 0.003 -2.582", "Mo -2.104 0.002 2.770", "Mo 2.464 -2.259 1.491", "Mo 2.468 2.267 1.492", "Mo -3.004 -2.238 1.482", "Mo -3.001 2.243 1.478", "Mo 3.340 0.002 2.732", "Mo -0.031 -4.450 -0.074", "Mo -3.651 -2.207 -1.323", "Mo -3.649 2.212 -1.321", "Mo -0.020 -2.229 -3.885", "Mo 3.646 0.002 -2.605", "Mo -0.019 2.236 -3.885", "Mo -1.193 2.237 4.046", "Mo -1.193 -2.231 4.048", "Mo 1.540 -2.229 4.050", "Mo 1.542 2.234 4.052"], "at_the_reference": ["In 0.000 0.000 0.000", "Mo 0.924 0.001 -2.648", "Mo -0.924 -0.001 2.648", "Mo 0.923 2.294 1.322", "Mo -0.923 -2.294 -1.322", "Mo 2.805 0.000 0.004", "Mo -2.805 0.000 -0.004", "Mo 0.923 -2.295 1.323", "Mo -0.923 2.295 -1.323", "Mo 1.824 -2.209 -1.280", "Mo -1.824 2.209 1.280", "Mo 1.825 2.208 -1.279", "Mo -1.825 -2.208 1.279", "Mo 1.811 0.000 2.563", "Mo -1.811 0.000 -2.563", "Mo 3.630 -2.230 1.297", "Mo -3.630 2.230 -1.297", "Mo 3.630 2.230 1.299", "Mo -3.630 -2.230 -1.299", "Mo 0.000 -4.456 0.000", "Mo -3.649 0.000 2.584", "Mo 3.649 0.000 -2.584", "Mo 0.000 -2.239 -3.876", "Mo 0.000 2.239 3.876", "Mo 0.001 2.238 -3.877", "Mo -0.001 -2.238 3.877"]}, "run_times": ["r²SCAN relaxation of the perfect crystal, in the DFT code (1 atoms): 13 s on 8 vCPUs (AMD EPYC).", "r²SCAN single points of the perfect crystal, in the DFT code, in which at least one calculation stopped for want of memory (17 atoms): 650 s on 8 vCPUs (AMD EPYC).", "r²SCAN relaxations and single points along a slip, in the DFT code, 2 runs (17 atoms): 301 to 2,166 s each on 16 vCPUs (AMD EPYC).", "a search of a guest's sites and forms on the learned potential PET-MAD (102 atoms): 26 s on 16 vCPUs (Intel Xeon).", "r²SCAN runs of the wide cell without a guest, in the DFT code, 2 runs (102 atoms): 108 to 820 s each on 16 vCPUs (AMD EPYC).", "r²SCAN relaxation and single point of a guest at one site, in the DFT code, 5 runs (102 atoms): 1,592 to 3,938 s each on 16 vCPUs (AMD EPYC 9755, Intel Xeon, Intel Xeon 6975P-C).", "PBEsol search for the perfect crystal's volume, in the DFT code (1 atoms): 5 s on 8 vCPUs (AMD EPYC).", "PBEsol single points on r²SCAN's structures, in the DFT code, 3 runs (102 atoms): 342 to 447 s each on 16 vCPUs (AMD EPYC).", "RPBE search for the perfect crystal's volume, in the DFT code (1 atoms): 6 s on 8 vCPUs (AMD EPYC).", "RPBE single points on r²SCAN's structures, in the DFT code, 3 runs (102 atoms): 398 to 765 s each on 16 vCPUs (AMD EPYC, AMD EPYC 9755, Intel Xeon)."]}